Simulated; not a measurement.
{"material": "P-3m1 SiTe₂(0001) on P4/ncc Sr₃SiO₅(110)", "family": "metals on semiconductors and insulators", "design": {"substrate": "Sr3SiO5", "film": "SiTe2", "fit": 1}, "method": "One abrupt interface between two stoichiometric slabs in vacuum, at 0 K, with the film strained to the substrate. Indices are on the axes of each space group's standard setting. Each crystal was relaxed beforehand in r²SCAN+rVV10 in VASP. The learned potential PET-MAD ranked its faces and endings, and with D3 chose the arrangement, and but for magnetic metals and some other magnets set the film's thinning and inner displacements and each slab's far face, which DFT holds as they are. r²SCAN+rVV10 in our DFT code (PAW, 480 eV, dipole correction) relaxed up to 6 Å on each side of the interface, and the same atoms of each slab alone, for up to three pairs of endings. The values are those of the pair with the highest work of separation less the cost of its two cuts, which is the potential's less what the bare slabs gain in DFT. Band edges are those of the unstrained bulk crystals in HSE06, plus any spin–orbit shift from r²SCAN in VASP, lined up by the atoms' potentials in each slab's middle, and followed to the interface along any field there.", "check_against_measurements": {"summary": "The barriers were compared with published measurements on 249 pairs, whatever face was measured and with a pair's two barriers related by its measured gap, and were 0.45 eV off for electrons and 0.53 for holes (root mean square), with the largest misses on wide gaps. Their differences between two substrates under one metal beat predicting none, though for electrons only narrowly without the gaps of over 5 eV, but those between two metals on one substrate didn't: they were 0.44 eV off against 0.38, though 70% of those measured at 0.2 eV or more had the right sign. The works were compared with those of 62 pairs, mostly from liquid drops on ceramics or glass and then raised by 28% (the median by which the solid metals' calculated surface energies exceed their liquids' measured surface tensions), and were 0.76 J/m² too high on average, most of all on nitrides, SiC and diamond, and their differences were worse than predicting none (1.04 against 0.54 J/m²). The dipole is unchecked. Where two metals' barriers were calculated to differ by 0.65 eV or more, the measured difference was typically a third of that, so a ranking of metals is the calculation's, and may not hold in real contacts. The 25 electron barriers that were calculated at 0.6 eV or less, with 1.5 eV or more for holes, were 0.5 eV too low on average. About a fifth of the library was added after this comparison: most of its magnets, ordered alloys and semimetals, every crystal of over 24 atoms, and those with Pr, Nd or a noble gas. Eleven electron barriers with those metals, seven of them Cr's, were then 0.77 eV off, or 0.43 without Cr on BN, which was 2.2 eV too low. Three more were stopped unfinished.", "properties": {"electron barrier": {"bar": "missed, with an error in a change of substrate of 0.63 eV, against a bar of 0.40 and 1.31 for predicting no change", "least_change_taken_as_resolved": "0.65 eV"}, "hole barrier": {"bar": "missed, with an error in a change of substrate of 0.80 eV, against a bar of 0.40 and 1.71 for predicting no change", "least_change_taken_as_resolved": "0.8 eV"}}, "failed": {"a barrier's change between two metals on one substrate": "an error of 0.44 eV, against a bar of 0.40 and 0.38 for predicting no change", "work of separation": "an error in a change of 1.04 J/m², against a bar of 0.45 and 0.54 for predicting no change"}}, "known_limit": "Against measurements of liquid metals on crystals with a gap, this method's works of separation did worse than predicting no change. They are those of ideal, clean faces, and can be many times the measured ones, above all on diamond, SiC and nitrides.", "warnings": ["Only those faces of Sr₃SiO₅ that have small cells were tried, so it may have one of lower energy.", "Nothing tests how far the two crystals would react in time, or whether this interface could be grown. Other faces, endings or oxygen contents can give very different values."], "caution": "Some of these results are doubtful; see the notes after them.", "substrate": {"formula": "Sr3SiO5", "space_group": "P4/ncc", "lattice_lengths_A": [6.902, 6.902, 10.787], "face": "(110)", "cells_in_the_ending": 1, "outer_planes_before_relaxing": "Sr₂O₂, Sr₂ at 0.6 Å, O₄ at 1.2 Å, Sr₄Si₄O₄ at 2.4 Å (the cut goes through a plane of Sr₄O₄, and leaves it partly filled, with Sr₂O₂)", "on_the_relaxed_bare_face": "each element's outermost atom lies at a depth of 0.0 Å for O, 0.2 Å for Sr and 2.3 Å for Si", "hse06_gap_eV": 5.61, "r2scan_rvv10_gap_without_spin_orbit_coupling_eV": 4.64, "spin_orbit_coupling_included": true, "bare_ionisation_energy_eV": 4.78, "bare_electron_affinity_eV": -0.84}, "film": {"formula": "SiTe2", "space_group": "P-3m1", "lattice_lengths_A": [3.786, 3.786, 6.783], "face": "(0001)", "cells_in_the_ending": 1, "outer_planes_before_relaxing": "Te, Si at 1.6 Å", "on_the_relaxed_bare_face": "each element's outermost atom lies at a depth of 0.0 Å for Te and 1.6 Å for Si", "note": "The lattice lengths are the unstrained crystal's, and the bare levels the strained film's.", "bare_work_function_eV": 5.02}, "fit": "17 cells of SiTe₂(0001) on 2 of Sr₃SiO₅(110), with [5-4-10] along [1-10], in 210.6 Å² and 390 atoms; the film is strained by +2.9% and −3.0% in the plane and +0.6% along its normal", "values": {"electron_barrier_eV": 4.45, "hole_barrier_eV": 1.16, "work_of_separation_J_per_m2": 0.47, "shortest_distance_across_A": 1.93, "interface_dipole_eV": 1.41}, "standard_errors": {"electron_barrier_eV": 0.15, "hole_barrier_eV": 0.15, "interface_dipole_eV": 0.26, "shortest_distance_across_A": 0.01}, "definitions": {"electron_barrier_eV": "The substrate's conduction edge less the Fermi level.", "hole_barrier_eV": "The Fermi level less the substrate's valence edge.", "work_of_separation_J_per_m2": "The energy to part the interface into two relaxed slabs, with the film still strained.", "shortest_distance_across_A": "The shortest distance between an atom of the substrate and one of the film.", "interface_dipole_eV": "How far joining raises the film's levels against the substrate's, from where a common vacuum level puts them.", "standard_errors": "Rough allowances for tied endings, a field in a slab, charge in r²SCAN's bands or a semimetal's gap on the k-mesh. They aren't statistical, and leave out the method's own error."}, "search": ["the learned potential PET-MAD, with D3's dispersion, relaxed 48 placings of 2 pairs of endings, and has a work of separation of 0.57 J/m² for this one", "Sr₃SiO₅ ends, before relaxing and in one cell of its face, in Sr₂O₂, Sr₂ at 0.6 Å, O₄ at 1.2 Å, Sr₄Si₄O₄ at 2.4 Å (the cut goes through a plane of Sr₄O₄, and leaves it partly filled, with Sr₂O₂)", "SiTe₂ ends, before relaxing and in one cell of its face, in Te, Si at 1.6 Å"], "other_endings": ["in the same DFT with Sr₃SiO₅ ending in Sr, Sr₂O₂ at 0.6 Å, Sr at 1.3 Å, O₄ at 1.8 Å (the cut goes through a plane of Sr₂, and leaves it partly filled, with Sr), which ranks 0.02 J/m² behind: electron barrier 4.75 eV, hole barrier 0.86 eV, dipole +1.93 eV and work of separation 0.47 J/m², with a bare ionisation energy of 3.95 eV for Sr₃SiO₅ and Te–O nearest across (its joined cell's furthest atom, of O, moved 1.23 Å; less sure, for states deep in a bare slab's gap and a rearranged joined cell)", "another pair of endings ties with the first, in this ranking or in the potential's alone, so its values could have come first"], "bonding": "shortest distance across 1.93 Å (Te–O, the film's atom first); contacts within 1.17 times their covalent radii and 0.7 Å of both atoms' shortest: Te–O 0.5 per nm² at 1.93 Å, Te–Sr 7.6 per nm² at 3.19–3.87 Å", "structure": {"cell_A": [[9.762, 0.0, 0.0], [0.0, 21.574, 0.0], [0.0, 0.0, 44.8]], "symbols": "Sr Sr O O Sr Sr O O O O O O O O Sr Sr Sr Sr Si Si Si Si O O O O O O O O Sr Sr Sr Sr Sr Sr O O O O Sr Sr O O O O O O O O Sr Sr Sr Sr Si Si Si Si O O O O O O O O Sr Sr Sr Sr Sr Sr O O O O Sr Sr O O O O O O O O Sr Sr Sr Sr Si Si Si Si O O O O O O O O Sr Sr Sr Sr Sr Sr O O O O Sr Sr O O O O O O O O Sr Sr Sr Sr Si Si Si Si O O O O O O O O Sr Sr Sr Sr O O Sr Sr O O Sr Sr O O O O O O O O Sr Sr Sr Sr Si Si Si Si O O O O O O O O Sr Sr Sr Sr Sr Sr O O O O Sr Sr O O O O O O O O Sr Sr Sr Sr Si Si Si Si O O O O O O O O Sr Sr Sr Sr Sr Sr O O O O Sr Sr O O O O O O O O Sr Sr Sr Sr Si Si Si Si O O O O O O O O Sr Sr Sr Sr Sr Sr O O O O Sr Sr O O O O O O O O Sr Sr Sr Sr Si Si Si Si O O O O O O O O Sr Sr Sr Sr O O Te Si Te Te Si Te Te Si Te Te Si Te Te Si Te Te Si Te Te Si Te Te Si Te Te Si Te Te Si Te Te Si Te Te Si Te Te Si Te Te Si Te Te Si Te Te Si Te Te Si Te Te Si Te Te Si Te Te Si Te Te Si Te Te Si Te Te Si Te Te Si Te Te Si Te Te Si Te Te Si Te Te Si Te Te Si Te Te Si Te Te Si Te Te Si Te Te Si Te Te Si Te", "substrate_atoms": 288, "positions_from_the_learned_potential_A": [[7.37, 21.52, 6.76], [7.28, 5.26, 6.77], [6.82, 2.92, 6.6], [7.82, 8.4, 6.59], [4.75, 2.41, 7.1], [0.11, 7.84, 7.09], [9.66, 4.8, 7.42], [5.17, 6.29, 7.6], [4.97, 10.26, 7.4], [9.49, 0.91, 7.61], [3.81, 4.11, 8.63], [8.55, 6.54, 8.98], [6.09, 1.14, 9.03], [1.08, 9.51, 8.64], [1.77, 2.73, 8.97], [3.11, 8.11, 8.97], [7.97, 2.67, 8.84], [6.67, 8.08, 8.8], [4.85, 0.07, 8.89], [9.75, 21.5, 8.88], [0.02, 5.46, 8.89], [4.9, 5.32, 8.86], [1.35, 6.38, 9.11], [6.3, 4.52, 9.22], [8.35, 9.92, 9.22], [3.52, 1.0, 9.13], [4.49, 6.31, 10.11], [9.68, 4.29, 10.02], [0.39, 0.93, 10.12], [4.95, 9.66, 10.0], [9.72, 8.13, 10.69], [4.92, 2.74, 10.69], [2.45, 0.07, 11.34], [7.27, 10.76, 11.32], [7.37, 5.36, 11.32], [2.43, 5.47, 11.34], [2.43, 2.98, 11.31], [7.24, 7.84, 11.35], [7.4, 2.45, 11.36], [2.45, 8.37, 11.31], [0.0, 2.7, 11.95], [4.88, 8.09, 11.95], [5.13, 4.4, 12.49], [0.25, 6.39, 12.49], [9.51, 9.79, 12.49], [4.63, 0.99, 12.49], [8.49, 4.4, 13.51], [3.61, 6.39, 13.51], [1.27, 0.99, 13.51], [6.15, 9.79, 13.51], [6.69, 2.7, 13.76], [7.95, 8.09, 13.76], [3.07, 2.7, 13.76], [1.81, 8.09, 13.76], [0.0, 0.0, 13.76], [4.88, 0.0, 13.76], [4.88, 5.39, 13.76], [0.0, 5.39, 13.76], [6.15, 6.39, 14.01], [1.27, 4.4, 14.01], [3.61, 9.79, 14.01], [8.49, 0.99, 14.01], [9.51, 6.39, 15.03], [4.63, 4.4, 15.03], [5.13, 0.99, 15.03], [0.25, 9.79, 15.03], [4.88, 8.09, 15.57], [0.0, 2.7, 15.57], [7.32, 0.08, 16.2], [2.44, 10.71, 16.2], [2.44, 5.32, 16.2], [7.32, 5.47, 16.2], [7.32, 2.98, 16.2], [2.44, 7.81, 16.2], [2.44, 2.42, 16.2], [7.32, 8.37, 16.2], [4.88, 2.7, 16.83], [0.0, 8.09, 16.83], [0.25, 4.4, 17.37], [5.13, 6.39, 17.37], [4.63, 9.79, 17.37], [9.51, 0.99, 17.37], [3.61, 4.4, 18.39], [8.49, 6.39, 18.39], [6.15, 0.99, 18.39], [1.27, 9.79, 18.39], [1.81, 2.7, 18.64], [3.07, 8.09, 18.64], [7.95, 2.7, 18.64], [6.69, 8.09, 18.64], [4.88, 0.0, 18.64], [0.0, 0.0, 18.64], [0.0, 5.39, 18.64], [4.88, 5.39, 18.64], [1.27, 6.39, 18.89], [6.15, 4.4, 18.89], [8.49, 9.79, 18.89], [3.61, 0.99, 18.89], [4.63, 6.39, 19.91], [9.51, 4.4, 19.91], [0.25, 0.99, 19.91], [5.13, 9.79, 19.91], [9.71, 8.09, 20.46], [4.9, 2.75, 20.5], [2.46, 0.05, 21.12], [7.29, 10.75, 21.13], [7.37, 5.29, 21.14], [2.37, 5.48, 21.04], [2.49, 2.94, 21.15], [7.33, 7.75, 21.11], [7.35, 2.49, 21.11], [2.31, 8.29, 20.97], [0.01, 2.69, 21.77], [4.86, 8.04, 21.75], [5.27, 4.47, 22.38], [0.1, 6.17, 22.18], [9.33, 9.81, 22.27], [5.01, 1.05, 22.27], [8.4, 4.34, 23.51], [3.41, 6.27, 23.1], [1.29, 1.05, 23.45], [6.21, 9.74, 23.33], [6.58, 2.67, 23.55], [7.99, 8.04, 23.52], [3.12, 2.73, 23.65], [1.76, 8.22, 23.43], [9.73, 0.05, 23.56], [4.85, 21.54, 23.5], [4.79, 5.5, 23.58], [9.72, 5.33, 23.58], [5.87, 6.71, 23.85], [1.16, 4.23, 23.86], [3.63, 9.75, 23.06], [8.51, 1.14, 23.75], [0.03, 6.47, 24.72], [4.4, 4.55, 24.83], [4.6, 0.86, 24.82], [0.23, 9.9, 24.76], [5.12, 8.51, 25.51], [9.62, 2.67, 25.37], [2.33, 10.77, 25.71], [2.34, 5.85, 25.52], [2.92, 8.14, 25.57], [1.94, 2.18, 26.42], [7.37, 10.73, 6.76], [7.28, 16.04, 6.77], [6.82, 13.7, 6.6], [7.82, 19.18, 6.59], [4.75, 13.19, 7.1], [0.11, 18.62, 7.09], [9.66, 15.59, 7.42], [5.17, 17.07, 7.6], [4.97, 21.05, 7.4], [9.49, 11.7, 7.61], [3.81, 14.9, 8.63], [8.55, 17.33, 8.98], [6.09, 11.93, 9.03], [1.08, 20.3, 8.64], [1.77, 13.52, 8.97], [3.11, 18.9, 8.97], [7.97, 13.46, 8.84], [6.67, 18.86, 8.8], [4.85, 10.86, 8.89], [9.75, 10.72, 8.88], [0.02, 16.25, 8.89], [4.9, 16.1, 8.86], [1.35, 17.17, 9.11], [6.3, 15.3, 9.22], [8.35, 20.71, 9.22], [3.52, 11.78, 9.13], [4.49, 17.1, 10.11], [9.68, 15.08, 10.02], [0.39, 11.71, 10.12], [4.95, 20.45, 10.0], [9.72, 18.91, 10.69], [4.92, 13.52, 10.69], [2.45, 10.86, 11.34], [7.27, 21.54, 11.32], [7.37, 16.15, 11.32], [2.43, 16.26, 11.34], [2.43, 13.77, 11.31], [7.24, 18.63, 11.35], [7.4, 13.24, 11.36], [2.45, 19.16, 11.31], [0.0, 13.48, 11.95], [4.88, 18.88, 11.95], [5.13, 15.19, 12.49], [0.25, 17.18, 12.49], [9.51, 20.58, 12.49], [4.63, 11.78, 12.49], [8.49, 15.19, 13.51], [3.61, 17.18, 13.51], [1.27, 11.78, 13.51], [6.15, 20.58, 13.51], [6.69, 13.48, 13.76], [7.95, 18.88, 13.76], [3.07, 13.48, 13.76], [1.81, 18.88, 13.76], [0.0, 10.79, 13.76], [4.88, 10.79, 13.76], [4.88, 16.18, 13.76], [0.0, 16.18, 13.76], [6.15, 17.18, 14.01], [1.27, 15.19, 14.01], [3.61, 20.58, 14.01], [8.49, 11.78, 14.01], [9.51, 17.18, 15.03], [4.63, 15.19, 15.03], [5.13, 11.78, 15.03], [0.25, 20.58, 15.03], [4.88, 18.88, 15.57], [0.0, 13.48, 15.57], [7.32, 10.86, 16.2], [2.44, 21.5, 16.2], [2.44, 16.11, 16.2], [7.32, 16.26, 16.2], [7.32, 13.77, 16.2], [2.44, 18.6, 16.2], [2.44, 13.2, 16.2], [7.32, 19.16, 16.2], [4.88, 13.48, 16.83], [0.0, 18.88, 16.83], [0.25, 15.19, 17.37], [5.13, 17.18, 17.37], [4.63, 20.58, 17.37], [9.51, 11.78, 17.37], [3.61, 15.19, 18.39], [8.49, 17.18, 18.39], [6.15, 11.78, 18.39], [1.27, 20.58, 18.39], [1.81, 13.48, 18.64], [3.07, 18.88, 18.64], [7.95, 13.48, 18.64], [6.69, 18.88, 18.64], [4.88, 10.79, 18.64], [0.0, 10.79, 18.64], [0.0, 16.18, 18.64], [4.88, 16.18, 18.64], [1.27, 17.18, 18.89], [6.15, 15.19, 18.89], [8.49, 20.58, 18.89], [3.61, 11.78, 18.89], [4.63, 17.18, 19.91], [9.51, 15.19, 19.91], [0.25, 11.78, 19.91], [5.13, 20.58, 19.91], [9.76, 18.92, 20.43], [4.91, 13.52, 20.48], [2.49, 10.81, 21.04], [7.28, 21.53, 21.15], [7.39, 16.14, 21.1], [2.38, 16.19, 21.06], [2.52, 13.73, 21.03], [7.33, 18.69, 21.12], [7.35, 13.24, 21.07], [2.36, 19.14, 21.0], [0.04, 13.46, 21.75], [4.85, 18.86, 21.75], [5.34, 15.25, 22.21], [0.03, 17.2, 22.19], [9.48, 20.7, 22.23], [4.96, 11.96, 22.41], [8.45, 15.2, 23.38], [3.52, 17.05, 23.07], [1.36, 11.64, 23.08], [6.1, 20.48, 23.54], [6.67, 13.5, 23.47], [8.06, 18.83, 23.49], [3.06, 13.43, 23.61], [1.8, 18.86, 23.45], [9.74, 10.86, 23.5], [4.88, 10.7, 23.45], [4.9, 16.23, 23.45], [0.01, 16.16, 23.46], [6.03, 17.4, 23.71], [1.26, 15.11, 23.43], [3.52, 20.62, 23.22], [8.65, 12.07, 23.72], [0.17, 17.1, 24.77], [4.6, 15.25, 24.7], [4.67, 11.22, 24.97], [0.24, 20.56, 24.75], [5.27, 18.89, 25.51], [9.6, 13.67, 25.46], [2.48, 21.25, 25.62], [2.51, 16.35, 25.52], [3.05, 18.78, 25.56], [1.96, 13.19, 25.71], [6.71, 16.61, 38.21], [5.95, 18.7, 36.6], [8.06, 18.28, 34.97], [6.73, 16.56, 31.56], [6.01, 18.64, 29.94], [8.03, 18.23, 28.23], [9.58, 14.08, 38.21], [8.82, 16.17, 36.6], [1.17, 15.74, 34.97], [9.58, 14.06, 31.61], [8.79, 16.12, 29.95], [1.15, 15.63, 28.45], [3.26, 15.34, 38.21], [2.5, 17.43, 36.6], [4.62, 17.01, 34.97], [3.27, 15.26, 31.66], [2.5, 17.3, 30.09], [4.58, 16.92, 28.43], [9.0, 10.27, 38.21], [8.24, 12.36, 36.6], [0.6, 11.93, 34.97], [9.01, 10.24, 31.71], [8.26, 12.33, 30.07], [0.59, 11.87, 28.48], [2.69, 11.54, 38.21], [1.93, 13.63, 36.6], [4.04, 13.2, 34.97], [2.71, 11.52, 31.71], [1.97, 13.54, 30.05], [4.04, 13.16, 28.4], [6.13, 12.81, 38.21], [5.37, 14.9, 36.6], [7.49, 14.47, 34.97], [6.18, 12.79, 31.68], [5.36, 14.81, 30.03], [7.47, 14.38, 28.36], [8.43, 6.46, 38.21], [7.67, 8.55, 36.6], [0.02, 8.12, 34.97], [8.44, 6.42, 31.59], [7.73, 8.58, 30.03], [0.11, 8.16, 28.44], [2.11, 7.73, 38.21], [1.35, 9.82, 36.6], [3.47, 9.39, 34.97], [2.16, 7.71, 31.76], [1.37, 9.76, 30.17], [3.55, 9.42, 28.59], [5.56, 9.0, 38.21], [4.8, 11.09, 36.6], [6.91, 10.66, 34.97], [5.67, 9.02, 31.73], [4.84, 11.13, 30.09], [6.94, 10.64, 28.41], [7.85, 2.65, 38.21], [7.09, 4.74, 36.6], [9.21, 4.32, 34.97], [7.87, 2.61, 31.47], [7.14, 4.72, 29.93], [9.3, 4.42, 28.3], [1.54, 3.92, 38.21], [0.78, 6.01, 36.6], [2.89, 5.59, 34.97], [1.55, 3.88, 31.55], [0.83, 6.08, 30.11], [3.0, 5.72, 28.6], [4.98, 5.19, 38.21], [4.22, 7.28, 36.6], [6.34, 6.85, 34.97], [5.08, 5.11, 31.65], [4.35, 7.31, 30.23], [6.38, 6.88, 28.42], [7.28, 20.42, 38.21], [6.52, 0.94, 36.6], [8.63, 0.51, 34.97], [7.28, 20.44, 31.46], [6.52, 1.02, 29.78], [8.64, 0.52, 28.18], [0.96, 0.12, 38.21], [0.2, 2.21, 36.6], [2.32, 1.78, 34.97], [0.95, 0.11, 31.49], [0.2, 2.25, 29.84], [2.4, 1.85, 28.31], [4.41, 1.38, 38.21], [3.65, 3.47, 36.6], [5.76, 3.05, 34.97], [4.38, 1.32, 31.39], [3.73, 3.58, 29.96], [5.82, 3.11, 28.22], [0.39, 17.88, 38.21], [9.39, 19.97, 36.6], [1.74, 19.55, 34.97], [0.32, 17.86, 31.55], [9.37, 19.97, 29.9], [1.71, 19.47, 28.41], [3.83, 19.15, 38.21], [3.07, 21.24, 36.6], [5.19, 20.81, 34.97], [3.89, 18.98, 31.7], [3.11, 20.87, 30.17], [5.13, 20.75, 28.35]], "relaxed_positions_A": [[7.37, 21.52, 6.76], [7.28, 5.26, 6.77], [6.82, 2.92, 6.6], [7.82, 8.4, 6.59], [4.75, 2.41, 7.1], [0.11, 7.84, 7.09], [9.66, 4.8, 7.42], [5.17, 6.29, 7.6], [4.97, 10.26, 7.4], [9.49, 0.91, 7.61], [3.81, 4.11, 8.63], [8.55, 6.54, 8.98], [6.09, 1.14, 9.03], [1.08, 9.51, 8.64], [1.77, 2.73, 8.97], [3.11, 8.11, 8.97], [7.97, 2.67, 8.84], [6.67, 8.08, 8.8], [4.85, 0.07, 8.89], [9.75, 21.5, 8.88], [0.02, 5.46, 8.89], [4.9, 5.32, 8.86], [1.35, 6.38, 9.11], [6.3, 4.52, 9.22], [8.35, 9.92, 9.22], [3.52, 1.0, 9.13], [4.49, 6.31, 10.11], [9.68, 4.29, 10.02], [0.39, 0.93, 10.12], [4.95, 9.66, 10.0], [9.72, 8.13, 10.69], [4.92, 2.74, 10.69], [2.45, 0.07, 11.34], [7.27, 10.76, 11.32], [7.37, 5.36, 11.32], [2.43, 5.47, 11.34], [2.43, 2.98, 11.31], [7.24, 7.84, 11.35], [7.4, 2.45, 11.36], [2.45, 8.37, 11.31], [0.0, 2.7, 11.95], [4.88, 8.09, 11.95], [5.13, 4.4, 12.49], [0.25, 6.39, 12.49], [9.51, 9.79, 12.49], [4.63, 0.99, 12.49], [8.49, 4.4, 13.51], [3.61, 6.39, 13.51], [1.27, 0.99, 13.51], [6.15, 9.79, 13.51], [6.69, 2.7, 13.76], [7.95, 8.09, 13.76], [3.07, 2.7, 13.76], [1.81, 8.09, 13.76], [0.0, 0.0, 13.76], [4.88, 0.0, 13.76], [4.88, 5.39, 13.76], [0.0, 5.39, 13.76], [6.15, 6.39, 14.01], [1.27, 4.4, 14.01], [3.61, 9.79, 14.01], [8.49, 0.99, 14.01], [9.51, 6.39, 15.03], [4.63, 4.4, 15.03], [5.13, 0.99, 15.03], [0.25, 9.79, 15.03], [4.88, 8.09, 15.57], [0.0, 2.7, 15.57], [7.32, 0.08, 16.2], [2.44, 10.71, 16.2], [2.44, 5.32, 16.2], [7.32, 5.47, 16.2], [7.32, 2.98, 16.2], [2.44, 7.81, 16.2], [2.44, 2.42, 16.2], [7.32, 8.37, 16.2], [4.88, 2.7, 16.83], [0.0, 8.09, 16.83], [0.25, 4.4, 17.37], [5.13, 6.39, 17.37], [4.63, 9.79, 17.37], [9.51, 0.99, 17.37], [3.61, 4.4, 18.39], [8.49, 6.39, 18.39], [6.15, 0.99, 18.39], [1.27, 9.79, 18.39], [1.81, 2.7, 18.64], [3.07, 8.09, 18.64], [7.95, 2.7, 18.64], [6.69, 8.09, 18.64], [4.88, 0.0, 18.64], [0.0, 0.0, 18.64], [0.0, 5.39, 18.64], [4.88, 5.39, 18.64], [1.27, 6.39, 18.89], [6.15, 4.4, 18.89], [8.49, 9.79, 18.89], [3.61, 0.99, 18.89], [4.63, 6.39, 19.91], [9.51, 4.4, 19.91], [0.25, 0.99, 19.91], [5.13, 9.79, 19.91], [9.72, 8.08, 20.42], [4.89, 2.75, 20.45], [2.48, 0.04, 21.1], [7.31, 10.75, 21.1], [7.36, 5.29, 21.1], [2.39, 5.5, 21.01], [2.49, 2.96, 21.15], [7.34, 7.76, 21.12], [7.33, 2.49, 21.11], [2.33, 8.29, 20.99], [0.02, 2.69, 21.73], [4.86, 8.05, 21.73], [5.25, 4.46, 22.37], [0.13, 6.18, 22.2], [9.39, 9.83, 22.26], [4.89, 1.06, 22.25], [8.42, 4.34, 23.5], [3.42, 6.28, 23.13], [1.32, 1.04, 23.47], [6.22, 9.74, 23.28], [6.6, 2.66, 23.48], [8.02, 8.02, 23.49], [3.16, 2.76, 23.54], [1.75, 8.19, 23.41], [9.74, 0.06, 23.56], [4.85, 21.55, 23.48], [4.8, 5.5, 23.58], [9.73, 5.32, 23.59], [5.89, 6.7, 23.83], [1.18, 4.21, 23.88], [3.62, 9.75, 23.15], [8.54, 1.17, 23.71], [0.04, 6.45, 24.75], [4.41, 4.55, 24.85], [4.62, 0.86, 24.82], [0.19, 9.87, 24.77], [5.15, 8.51, 25.43], [9.63, 2.67, 25.31], [2.37, 10.7, 25.59], [2.37, 5.85, 25.51], [2.94, 8.13, 25.62], [1.78, 2.02, 26.61], [7.37, 10.73, 6.76], [7.28, 16.04, 6.77], [6.82, 13.7, 6.6], [7.82, 19.18, 6.59], [4.75, 13.19, 7.1], [0.11, 18.62, 7.09], [9.66, 15.59, 7.42], [5.17, 17.07, 7.6], [4.97, 21.05, 7.4], [9.49, 11.7, 7.61], [3.81, 14.9, 8.63], [8.55, 17.33, 8.98], [6.09, 11.93, 9.03], [1.08, 20.3, 8.64], [1.77, 13.52, 8.97], [3.11, 18.9, 8.97], [7.97, 13.46, 8.84], [6.67, 18.86, 8.8], [4.85, 10.86, 8.89], [9.75, 10.72, 8.88], [0.02, 16.25, 8.89], [4.9, 16.1, 8.86], [1.35, 17.17, 9.11], [6.3, 15.3, 9.22], [8.35, 20.71, 9.22], [3.52, 11.78, 9.13], [4.49, 17.1, 10.11], [9.68, 15.08, 10.02], [0.39, 11.71, 10.12], [4.95, 20.45, 10.0], [9.72, 18.91, 10.69], [4.92, 13.52, 10.69], [2.45, 10.86, 11.34], [7.27, 21.54, 11.32], [7.37, 16.15, 11.32], [2.43, 16.26, 11.34], [2.43, 13.77, 11.31], [7.24, 18.63, 11.35], [7.4, 13.24, 11.36], [2.45, 19.16, 11.31], [0.0, 13.48, 11.95], [4.88, 18.88, 11.95], [5.13, 15.19, 12.49], [0.25, 17.18, 12.49], [9.51, 20.58, 12.49], [4.63, 11.78, 12.49], [8.49, 15.19, 13.51], [3.61, 17.18, 13.51], [1.27, 11.78, 13.51], [6.15, 20.58, 13.51], [6.69, 13.48, 13.76], [7.95, 18.88, 13.76], [3.07, 13.48, 13.76], [1.81, 18.88, 13.76], [0.0, 10.79, 13.76], [4.88, 10.79, 13.76], [4.88, 16.18, 13.76], [0.0, 16.18, 13.76], [6.15, 17.18, 14.01], [1.27, 15.19, 14.01], [3.61, 20.58, 14.01], [8.49, 11.78, 14.01], [9.51, 17.18, 15.03], [4.63, 15.19, 15.03], [5.13, 11.78, 15.03], [0.25, 20.58, 15.03], [4.88, 18.88, 15.57], [0.0, 13.48, 15.57], [7.32, 10.86, 16.2], [2.44, 21.5, 16.2], [2.44, 16.11, 16.2], [7.32, 16.26, 16.2], [7.32, 13.77, 16.2], [2.44, 18.6, 16.2], [2.44, 13.2, 16.2], [7.32, 19.16, 16.2], [4.88, 13.48, 16.83], [0.0, 18.88, 16.83], [0.25, 15.19, 17.37], [5.13, 17.18, 17.37], [4.63, 20.58, 17.37], [9.51, 11.78, 17.37], [3.61, 15.19, 18.39], [8.49, 17.18, 18.39], [6.15, 11.78, 18.39], [1.27, 20.58, 18.39], [1.81, 13.48, 18.64], [3.07, 18.88, 18.64], [7.95, 13.48, 18.64], [6.69, 18.88, 18.64], [4.88, 10.79, 18.64], [0.0, 10.79, 18.64], [0.0, 16.18, 18.64], [4.88, 16.18, 18.64], [1.27, 17.18, 18.89], [6.15, 15.19, 18.89], [8.49, 20.58, 18.89], [3.61, 11.78, 18.89], [4.63, 17.18, 19.91], [9.51, 15.19, 19.91], [0.25, 11.78, 19.91], [5.13, 20.58, 19.91], [9.76, 18.91, 20.41], [4.9, 13.52, 20.46], [2.49, 10.82, 21.07], [7.3, 21.51, 21.11], [7.38, 16.12, 21.07], [2.4, 16.21, 21.04], [2.51, 13.73, 21.08], [7.35, 18.68, 21.12], [7.34, 13.26, 21.09], [2.38, 19.14, 21.02], [0.05, 13.46, 21.73], [4.86, 18.86, 21.72], [5.3, 15.27, 22.24], [0.11, 17.16, 22.19], [9.53, 20.69, 22.23], [4.91, 11.97, 22.43], [8.43, 15.22, 23.38], [3.5, 17.07, 23.13], [1.36, 11.67, 23.19], [6.16, 20.56, 23.45], [6.66, 13.51, 23.46], [8.06, 18.83, 23.47], [3.1, 13.46, 23.62], [1.76, 18.87, 23.43], [9.73, 10.85, 23.51], [4.9, 10.71, 23.47], [4.89, 16.25, 23.48], [-0.0, 16.16, 23.49], [6.01, 17.43, 23.71], [1.22, 15.06, 23.57], [3.58, 20.54, 23.32], [8.62, 12.05, 23.7], [0.14, 17.14, 24.76], [4.59, 15.28, 24.75], [4.74, 11.21, 25.0], [0.21, 20.59, 24.77], [5.18, 19.01, 25.37], [9.68, 13.63, 25.36], [2.45, 21.28, 25.57], [2.48, 16.39, 25.5], [2.96, 18.8, 25.66], [2.05, 13.16, 25.86], [6.64, 16.61, 38.44], [5.88, 18.7, 36.82], [8.0, 18.27, 35.19], [6.61, 16.55, 31.54], [5.85, 18.64, 29.96], [7.91, 18.21, 28.3], [9.52, 14.07, 38.44], [8.76, 16.16, 36.82], [1.11, 15.73, 35.19], [9.55, 14.08, 31.55], [8.69, 16.13, 29.94], [1.03, 15.62, 28.38], [3.2, 15.34, 38.44], [2.44, 17.43, 36.82], [4.55, 17.0, 35.19], [3.17, 15.28, 31.55], [2.39, 17.34, 29.99], [4.52, 16.9, 28.37], [8.94, 10.26, 38.44], [8.18, 12.35, 36.82], [0.53, 11.92, 35.19], [9.03, 10.29, 31.66], [8.24, 12.33, 30.02], [0.55, 11.83, 28.42], [2.62, 11.53, 38.44], [1.87, 13.62, 36.82], [3.98, 13.19, 35.19], [2.71, 11.62, 31.61], [1.91, 13.57, 29.92], [4.0, 13.13, 28.26], [6.07, 12.8, 38.44], [5.31, 14.89, 36.82], [7.42, 14.46, 35.19], [6.14, 12.82, 31.6], [5.28, 14.82, 29.94], [7.42, 14.34, 28.33], [8.37, 6.45, 38.44], [7.61, 8.54, 36.82], [-0.04, 8.12, 35.19], [8.47, 6.47, 31.61], [7.76, 8.59, 30.02], [0.13, 8.13, 28.44], [2.05, 7.72, 38.44], [1.29, 9.81, 36.82], [3.41, 9.39, 35.19], [2.19, 7.78, 31.73], [1.4, 9.8, 30.12], [3.55, 9.38, 28.52], [5.5, 8.99, 38.44], [4.74, 11.08, 36.82], [6.85, 10.65, 35.19], [5.68, 9.08, 31.67], [4.82, 11.14, 30.0], [6.95, 10.6, 28.37], [7.79, 2.65, 38.44], [7.03, 4.74, 36.82], [9.15, 4.31, 35.19], [7.85, 2.61, 31.51], [7.17, 4.74, 29.99], [9.33, 4.36, 28.38], [1.48, 3.91, 38.44], [0.72, 6.01, 36.82], [2.83, 5.58, 35.19], [1.53, 3.9, 31.62], [0.86, 6.08, 30.12], [3.02, 5.67, 28.63], [4.92, 5.18, 38.44], [4.16, 7.27, 36.82], [6.28, 6.85, 35.19], [5.12, 5.19, 31.7], [4.36, 7.34, 30.2], [6.41, 6.87, 28.44], [7.22, 20.41, 38.44], [6.46, 0.93, 36.82], [8.57, 0.5, 35.19], [7.17, 20.43, 31.48], [6.47, 0.97, 29.86], [8.59, 0.5, 28.26], [0.9, 0.11, 38.44], [0.14, 2.2, 36.82], [2.26, 1.77, 35.19], [0.84, 0.09, 31.54], [0.19, 2.2, 29.94], [2.39, 1.79, 28.43], [4.35, 1.38, 38.44], [3.59, 3.47, 36.82], [5.7, 3.04, 35.19], [4.31, 1.33, 31.43], [3.74, 3.62, 30.11], [5.78, 3.12, 28.36], [0.33, 17.87, 38.44], [9.33, 19.96, 36.82], [1.68, 19.54, 35.19], [0.24, 17.86, 31.53], [9.27, 19.94, 29.91], [1.58, 19.45, 28.33], [3.77, 19.14, 38.44], [3.01, 21.23, 36.82], [5.13, 20.81, 35.19], [3.73, 19.03, 31.61], [2.96, 20.95, 30.04], [5.07, 20.74, 28.36]], "largest_force_eV_per_A": 0.042}, "notes_on_the_results": {"warnings": ["Sr₃SiO₅'s bare levels, and so the dipole, are those of its partly filled plane, and may be far from a real surface's. So may the line-up, where the crystals hardly bond."]}, "run_times": ["structure search with the learned potential PET-MAD and D3 (390 atoms): 1,442 s on 16 vCPUs (AMD EPYC).", "r²SCAN+rVV10 potentials and edges of a bulk crystal in our DFT code (36 atoms): 10 s on 16 vCPUs (AMD EPYC).", "HSE06 band edges of a bulk crystal in our DFT code (36 atoms): 8 s on 60 vCPUs (AMD EPYC).", "r²SCAN+rVV10 relaxation of a slab in our DFT code, 3 runs (390 atoms): 2,665 to 4,310 s each on 60 vCPUs (AMD EPYC, Intel Xeon).", "r²SCAN+rVV10 single point of a slab in our DFT code, 4 runs (288 to 390 atoms): 274 to 1,717 s each on 60 vCPUs (AMD EPYC, Intel Xeon).", "r²SCAN+rVV10 relaxation of a slab in our DFT code, 3 runs (102 to 288 atoms): 255 to 805 s each on 16 vCPUs (AMD EPYC, Intel Xeon).", "r²SCAN+rVV10 single point of a slab in our DFT code (102 atoms): 501 s on 16 vCPUs (Intel Xeon)."]}